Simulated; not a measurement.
{"series": "Core-level shifts of the host's atoms around a guest on a site of O next to an interstitial H in wurtzite ZnO", "what_changes": "the guest and the charge, and with them at times the shape or the kind of site", "about": "These values are gathered from the members' own records, and the series may have further members that aren't given here. A pair of members is compared in the methods that have both. The methods disagree on it if two put it in opposite orders, each by more than any stated margin, and it's otherwise too close to tell if one is within that margin. Signs are counted likewise. A percentage is null where the mean size is within the margin. Agreement between methods doesn't show that they're right.", "quantities": [{"quantity": "the Zn 2p shift of the defect's own Zn, or else of the one whose bonds it changes most, or if our count of bonds finds none, of the one within 5.5 Å that has the largest initial-state shift, against its own site in the perfect crystal (or, if it's on none, the mean of the sites), in eV", "methods_and_checks": ["Each is a ΔSCF shift in VASP, with a whole core hole, on r²SCAN's structure in a cell of 140 sites, and is positive for a higher binding energy. A small v is a vacancy. This method missed its lab check: r²SCAN's shifts of hosts' atoms were a mean 56% off those measured for the same bonds at surfaces, at interfaces and in films, mostly too large at charged defects and too small at neutral ones, and its shifts of guests were 89% off. That of Si–H in silicon had the wrong sign, and no metal's line was checked."], "members": [{"member": "N_O–H_i(0)", "note": "The Zn is on or near a site of its own, 2.0 Å from the nearest part of the defect, and has 3 O at 1.98 to 1.99 Å and 1 N at 2.02 Å.", "r²SCAN": 0.24, "HSE06": 0.23, "PBEsol": 0.22}, {"member": "S_O–H_i(+1)", "note": "The Zn is on or near a site of its own, 2.2 Å from the nearest part of the defect, and has 3 O at 1.88 to 2.39 Å, 1 S at 2.22 Å and 2 Zn at 2.71 to 2.72 Å.", "r²SCAN": 1.34, "HSE06": 1.35, "PBEsol": 1.28}], "agreement": {"margin": 0.1, "all methods": {"on_each_member's_sign": {"agree": 2, "disagree": 0}, "on_each_pair's_order": {"agree": 1, "disagree": 0}}, "HSE06 against r²SCAN": {"on_each_member's_sign": {"agree": 2, "disagree": 0}, "on_each_pair's_order": {"agree": 1, "disagree": 0}, "mean_difference": 0.0, "mean_absolute_difference_as_percent_of_the_mean_size": 1.3, "mean_absolute_difference_in_changes_between_members_as_percent_of_their_mean_size": 1.8}, "PBEsol against r²SCAN": {"on_each_member's_sign": {"agree": 2, "disagree": 0}, "on_each_pair's_order": {"agree": 1, "disagree": 0}, "mean_difference": -0.04, "mean_absolute_difference_as_percent_of_the_mean_size": 5.1, "mean_absolute_difference_in_changes_between_members_as_percent_of_their_mean_size": 3.6}}}, {"quantity": "the O 1s shift of any O that is bonded to H, or else of the defect's own O, or else of the one whose bonds it changes most, or if our count of bonds finds none, of the one within 5.5 Å that has the largest initial-state shift, against its own site in the perfect crystal (or, if it's on none, the mean of the sites), in eV", "methods_and_checks": ["Each is a ΔSCF shift in VASP, with a whole core hole, on r²SCAN's structure in a cell of 140 sites, and is positive for a higher binding energy. A small v is a vacancy. This method missed its lab check: r²SCAN's shifts of hosts' atoms were a mean 56% off those measured for the same bonds at surfaces, at interfaces and in films, mostly too large at charged defects and too small at neutral ones, and its shifts of guests were 89% off. That of Si–H in silicon had the wrong sign, and no metal's line was checked."], "members": [{"member": "N_O–H_i(0)", "note": "The O is on or near a site of its own, 2.8 Å from the nearest part of the defect, and has 4 Zn at 1.97 to 1.99 Å. It was chosen for its initial-state shift.", "r²SCAN": -0.08, "HSE06": -0.09, "PBEsol": -0.08}, {"member": "S_O–H_i(+1)", "note": "The O is on or near a site of its own, 1.0 Å from the nearest part of the defect, and has 1 H at 0.98 Å and 3 Zn at 2.03 to 2.07 Å.", "r²SCAN": 2.1, "HSE06": 2.18, "PBEsol": 1.88}], "agreement": {"margin": 0.1, "all methods": {"on_each_member's_sign": {"agree": 1, "disagree": 0, "too_close_to_tell": 1}, "on_each_pair's_order": {"agree": 1, "disagree": 0}}, "HSE06 against r²SCAN": {"on_each_member's_sign": {"agree": 1, "disagree": 0, "too_close_to_tell": 1}, "on_each_pair's_order": {"agree": 1, "disagree": 0}, "mean_difference": 0.035, "mean_absolute_difference_as_percent_of_the_mean_size": 4.1, "mean_absolute_difference_in_changes_between_members_as_percent_of_their_mean_size": 4.1}, "PBEsol against r²SCAN": {"on_each_member's_sign": {"agree": 1, "disagree": 0, "too_close_to_tell": 1}, "on_each_pair's_order": {"agree": 1, "disagree": 0}, "mean_difference": -0.11, "mean_absolute_difference_as_percent_of_the_mean_size": 10.1, "mean_absolute_difference_in_changes_between_members_as_percent_of_their_mean_size": 10.1}}}]}